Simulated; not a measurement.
{"film": "amorphous Ga–Zn oxide (Ga:Zn = 2:1)", "defect": "an added H₂ molecule", "series": "H₂ molecules in amorphous Ga–Zn oxide (Ga:Zn = 2:1), from site to site", "method": "Plane-wave PAW DFT in our DFT code, at the one k-point (¼, ¼, ¼) and at the film's own fixed lattice. r²SCAN found the structures, with the middle of a smooth cutoff at 330 eV in the searches and then at 540 eV. HSE06, DD-PBE0 and HISS are single points at those structures, at 510 eV. DD-PBE0 has 1/ε∞ = 0.313 of exact exchange, by the film's calculated ε∞, and HISS is a double range-separated hybrid. An even number of electrons was relaxed without spin, and then tested for a lower magnetic state in r²SCAN, but in the hybrids only at saddles with a narrow gap. \"HSE06, relaxed\" is no single point, but has each structure converged again in HSE06. At each charge DFT relaxed starting structures about the site, and for a full shell that stayed there a learned potential proposed more. The lowest form at the site was taken, which needn't be the lowest in the cell. Where hops were searched, it then settled, step by step, into any lower minimum that it reaches with its electrons kept, either over less than 0.2 eV or, if that minimum is no hop away, by a way no higher than its lowest hop. Values are for the settled form unless they say otherwise. Only intact H₂ was searched, and a split pair may lie lower. Its turning is treated as a harmonic vibration, which is crude in a wide void. A hop moves an O or H by over 1.5 Å to another site, or changes what an H is bonded to. It keeps any trapped electrons at every minimum and saddle on its way, and in r²SCAN has a barrier back of at least 0.15 eV. Its barrier is r²SCAN's highest saddle over the start, with no zero-point energy or correction for images. Where it has several, those within 0.1 eV of that one were tested too, and some lower ones, as where its prefactor is large. Its rate adds the waiting time over any of them that lengthens the wait by a quarter or more in some method. An untested one may still be the slowest. A rate is along that one way, and counts no time in any minimum but the start. A hop's end may fall further. A single hop may be undone, so these aren't the activation energies of diffusion. Climbing-image nudged elastic bands (NEBs) ran towards the likeliest neighbouring minima. A saddle was sought at each hump, and any that converged was relaxed down both sides, until saddles, or NEBs with no hump, joined the two ends, or a few rounds had run. The lowest hops found are given, with each sort of end in turn. Rates are from harmonic transition-state theory with quantum modes and no thermal expansion, times Skodje and Truhlar's tunnelling factor for a parabolic barrier. A prefactor is one saddle's rate divided by exp(−barrier/kT), so it includes the zero-point energy, which the barrier leaves out. Every method's rate has r²SCAN's prefactor, in which any other mode within 15 cm⁻¹ of zero counts as 15. The modes are the whole cell's, at the lower cutoff. Structures and charges are r²SCAN's. In, Ga and Zn count as bonded to O within 2.65, 2.35 and 2.5 Å, and to H within 2.45, 2.2 and 2.25. A bond to O is broken or made if it passes that by 0.15 Å on both sides. Coordinates are in Å from the O, the vacant site, the H or the middle of two H.", "film's_making": "The film is modelled by 8 cubic, periodic and stoichiometric cells of 168 atoms, with no surface and no hydrogen of their own. A learned potential cooled each from a melt, at 10 K/ps from 1,900 to 700 K, at no pressure. r²SCAN relaxed the cells to zero pressure, though a cube keeps a shear stress of about 1 GPa, and aged them: it put a vacancy (neutral, and +2) or a proton at each O, or a hydride beside each metal atom, relaxed, undid that and relaxed again, and kept any form that was over 0.04 eV lower with no O–O or metal–metal bond. A wider search can still find lower ones. A sputtered or ALD film isn't made so, and its structure may differ.", "known_errors": "At 34 sites r²SCAN's search was repeated with twice the effort and another seed. Of their 50 lowest barriers, 37 stayed within 0.05 eV. The rest moved by a median of 24%, and three several-fold, mostly as the defect began in another form. At the full cutoff and with opposite finite differences, 12 hops' r²SCAN prefactors moved by 0.08 of a decade (root mean square; 20%), but the harmonic approximation itself wasn't tested. Converged again in cells eight times as large, in r²SCAN at the lower cutoff, 61 barriers moved by 0.10 eV (root mean square; 12% of their mean), and most where the defect rearranges the film widely. Nine more had saddles whose filled level lay over r²SCAN's conduction edge or within 0.3 eV of it, and at least four of those ionised. Even with their electrons kept at the defect, the nine fell by 25% on average (17% in HSE06 at those structures), and two by over 75%. At the same structures, 31 r²SCAN barriers differed in VASP by 0.05 eV (root mean square; 6%). Against the RPA at the same structures, 36 barriers of defects with H were on average 12% lower in r²SCAN, and 7 to 8% in HSE06 and DD-PBE0, while HISS's scattered by 12%. For 24 of bare vacancies, the root mean square difference was 5% in HSE06 and DD-PBE0, 10% in r²SCAN and 14% in HISS.", "lab_check": "We found no measured barrier or rate that is known to be this defect's, so these values are unchecked. Models of films' anneals and transistors' drift that were built on like calculations have missed their tests against measurements.", "cell": {"atoms": "Ga48 Zn24 O96", "side_Å": 12.79, "film's_density_g/cm³": 5.08}, "site": "cell 5, site 141, an O that was chosen beside its cell's widest void", "charges": [{"charge": "0", "start": {"hydrogen_is": "H₂", "hydrogen": [{"nearest_O_Å": 2.526, "other_H_Å": 0.746, "Bader_charge_e": -0.01}, {"nearest_O_Å": 2.47, "other_H_Å": 0.746, "Bader_charge_e": 0.0}]}, "search": "33 relaxations at neighbouring places, 34 NEBs and 33 saddles", "hops": [{"hop": "H₂ moves to another place", "saddles_on_the_way": 2, "H_moves_Å": [5.4, 6.72], "film's_change": {"furthest_move": "Zn by 0.24 Å", "bonds_broken": "1 Zn–O"}, "saddle": {"its_unstable_mode_moves_most": "H", "hydrogen": [{"nearest_O_Å": 2.1, "its_metals": "Zn at 1.86 Å (4 O)", "other_H_Å": 0.752, "Bader_charge_e": -0.12}, {"nearest_O_Å": 1.869, "its_metals": "Zn at 2.21 Å (4 O)", "other_H_Å": 0.752, "Bader_charge_e": 0.11}], "atoms_within_3.5_Å_of_the_moving_H_xyz": "H 0.00 0.00 0.00; H -0.63 0.41 0.07; Zn -0.28 -1.22 -1.38; O 1.70 -0.60 -1.08; Ga 2.29 0.20 0.50; O -0.97 1.70 1.38; O 1.42 -0.44 1.97; Zn -0.37 0.17 2.48; O -2.14 -1.40 -0.62; O -0.77 0.26 -2.64; O 1.97 2.00 0.44; Ga 0.21 2.85 0.51; O -1.50 -1.47 2.10; Ga -2.88 -0.89 1.00; Ga 0.26 1.81 -2.79", "imaginary_wavenumber_cm⁻¹": 307}, "end": {"hydrogen_is": "H₂", "hydrogen": [{"nearest_O_Å": 2.253, "other_H_Å": 0.744, "Bader_charge_e": 0.04}, {"nearest_O_Å": 2.304, "its_metals": "Zn at 2.16 Å (4 O)", "other_H_Å": 0.744, "Bader_charge_e": -0.06}]}, "end_over_the_start_eV": {"r²SCAN": 0.58, "HSE06": 0.6, "DD-PBE0": 0.57, "HISS": 0.54, "HSE06, relaxed": 0.6}, "barrier_eV": {"r²SCAN": 0.95, "HSE06": 0.96, "DD-PBE0": 0.94, "HISS": 0.92, "HSE06, relaxed": 0.96}, "barrier's_range_across_methods": {"eV": 0.04, "percent_of_their_mean": 5}, "zero-point_change_eV": 0.09, "other_saddles_that_slow_it": [{"over_r²SCAN's_highest_eV": {"r²SCAN": -0.04, "HSE06": -0.03, "DD-PBE0": -0.03, "HISS": -0.02}, "imaginary_wavenumber_cm⁻¹": 279, "zero-point_change_eV": 0.09, "prefactor_THz": {"100 °C": 0.057, "250 °C": 0.089, "400 °C": 0.11}}], "rates": {"100 °C": {"prefactor_THz": 0.11, "log10_of_the_rate_per_second": {"r²SCAN": -2.0, "HSE06": -2.2, "DD-PBE0": -1.9, "HISS": -1.7, "HSE06, relaxed": -2.2}, "range_in_decades": 0.5, "H's_rate_over_D's": 1.0}, "250 °C": {"prefactor_THz": 0.16, "log10_of_the_rate_per_second": {"r²SCAN": 1.8, "HSE06": 1.7, "DD-PBE0": 1.9, "HISS": 2.0, "HSE06, relaxed": 1.6}, "range_in_decades": 0.3, "H's_rate_over_D's": 1.2}, "400 °C": {"prefactor_THz": 0.19, "log10_of_the_rate_per_second": {"r²SCAN": 3.9, "HSE06": 3.8, "DD-PBE0": 3.9, "HISS": 4.0, "HSE06, relaxed": 3.7}, "range_in_decades": 0.3, "H's_rate_over_D's": 1.3}}, "notes": ["Its rates, and H's over D's (in r²SCAN), count the other saddle given too, while the barrier and the prefactor beside them are those of r²SCAN's highest alone. A height over it is from single points at both saddles, as the search left them, with spin tested only at a narrow gap. Relaxed HSE06 takes HSE06's."]}, {"hop": "from H₂ to one H on metal and a hydroxyl", "saddles_on_the_way": 1, "H_moves_Å": [2.37, 1.83], "film's_change": {"furthest_move": "Ga by 1.15 Å", "move_over_0.5_Å": "1 Ga and 1 O", "bonds_broken": "1 Ga–O", "bonds_made": "1 Ga–O"}, "saddle": {"its_unstable_mode_moves_most": "H", "hydrogen": [{"nearest_O_Å": 1.296, "next_O_Å": 2.76, "between_those_O_Å": 2.83, "nearest_O's_metals": "Ga at 1.84 Å (4 O), Zn at 2.08 Å (4 O), Zn at 2.10 Å (4 O)", "other_H_Å": 0.941, "Bader_charge_e": 0.38}, {"nearest_O_Å": 2.228, "its_metals": "Ga at 1.81 Å (4 O)", "other_H_Å": 0.941, "Bader_charge_e": -0.39}], "atoms_within_3.5_Å_of_the_moving_H_xyz": "H 0.00 0.00 0.00; H 0.10 0.17 0.92; O -0.31 -0.06 -1.26; Zn -0.37 2.00 -0.82; Zn -1.53 -1.63 -0.62; Ga -1.25 -0.22 2.08; O -2.14 1.75 -0.06; Ga 0.91 -0.43 -2.58; O -2.47 -1.02 0.95; O -0.12 -2.90 -0.24; O 1.52 2.50 -0.63; O -0.10 -1.45 2.76; O 2.34 -1.27 -1.73; Ga 1.74 -2.66 -0.66; O -1.51 1.54 2.65; Zn 0.41 -3.00 1.72", "imaginary_wavenumber_cm⁻¹": 690}, "end": {"hydrogen_is": "one H on metal and a hydroxyl", "hydrogen": [{"nearest_O_Å": 0.984, "next_O_Å": 2.76, "between_those_O_Å": 2.91, "nearest_O's_metals": "Ga at 1.87 Å (4 O), Zn at 2.28 Å (4 O), Zn at 2.31 Å (4 O)", "other_H_Å": 1.472, "Bader_charge_e": 0.56}, {"nearest_O_Å": 2.381, "its_metals": "Ga at 1.58 Å (3 O)", "other_H_Å": 1.472, "Bader_charge_e": -0.43}]}, "end_over_the_start_eV": {"r²SCAN": 0.49, "HSE06": 0.47, "DD-PBE0": 0.47, "HISS": 0.5, "HSE06, relaxed": 0.47}, "barrier_eV": {"r²SCAN": 1.01, "HSE06": 1.08, "DD-PBE0": 1.12, "HISS": 1.23, "HSE06, relaxed": 1.08}, "barrier's_range_across_methods": {"eV": 0.22, "percent_of_their_mean": 20}, "zero-point_change_eV": 0.01, "rates": {"100 °C": {"prefactor_THz": 0.44, "log10_of_the_rate_per_second": {"r²SCAN": -1.9, "HSE06": -2.9, "DD-PBE0": -3.5, "HISS": -4.9, "HSE06, relaxed": -2.9}, "range_in_decades": 3.0, "H's_rate_over_D's": 1.9}, "250 °C": {"prefactor_THz": 0.26, "log10_of_the_rate_per_second": {"r²SCAN": 1.7, "HSE06": 1.1, "DD-PBE0": 0.6, "HISS": -0.4, "HSE06, relaxed": 1.0}, "range_in_decades": 2.1, "H's_rate_over_D's": 1.9}, "400 °C": {"prefactor_THz": 0.19, "log10_of_the_rate_per_second": {"r²SCAN": 3.7, "HSE06": 3.2, "DD-PBE0": 2.9, "HISS": 2.1, "HSE06, relaxed": 3.2}, "range_in_decades": 1.7, "H's_rate_over_D's": 1.9}}}, {"hop": "from H₂ to one H on metal and a hydroxyl", "saddles_on_the_way": 1, "H_moves_Å": [1.33, 2.13], "film's_change": {"furthest_move": "Ga by 1.14 Å", "move_over_0.5_Å": "1 Ga and 1 O", "bonds_broken": "1 Ga–O", "bonds_made": "1 Ga–O"}, "saddle": {"its_unstable_mode_moves_most": "H", "hydrogen": [{"nearest_O_Å": 2.253, "its_metals": "Ga at 1.79 Å (3 O)", "other_H_Å": 0.948, "Bader_charge_e": -0.39}, {"nearest_O_Å": 1.312, "next_O_Å": 2.53, "between_those_O_Å": 2.97, "nearest_O's_metals": "Ga at 1.89 Å (4 O), Ga at 1.89 Å (4 O), Zn at 2.05 Å (4 O)", "other_H_Å": 0.948, "Bader_charge_e": 0.41}], "atoms_within_3.5_Å_of_the_moving_H_xyz": "H 0.00 0.00 0.00; H -0.42 -0.67 -0.53; O 0.54 1.05 0.56; Ga -1.88 -1.34 0.27; O -2.30 0.33 1.00; Ga 1.44 1.98 -0.82; Zn -1.16 2.01 1.18; Ga 1.30 0.74 2.27; O 0.79 1.26 -2.38; Zn -1.09 0.58 -2.56; O -0.89 -2.65 1.02; O -0.02 -0.36 2.96; O -2.87 0.50 -1.73", "imaginary_wavenumber_cm⁻¹": 707}, "end": {"hydrogen_is": "one H on metal and a hydroxyl", "hydrogen": [{"nearest_O_Å": 2.544, "its_metals": "Ga at 1.59 Å (3 O)", "other_H_Å": 1.621, "Bader_charge_e": -0.44}, {"nearest_O_Å": 0.987, "next_O_Å": 2.68, "between_those_O_Å": 3.01, "nearest_O's_metals": "Ga at 1.94 Å (4 O), Ga at 1.95 Å (4 O), Zn at 2.14 Å (4 O)", "other_H_Å": 1.621, "Bader_charge_e": 0.6}]}, "end_over_the_start_eV": {"r²SCAN": 0.79, "HSE06": 0.78, "DD-PBE0": 0.78, "HISS": 0.83, "HSE06, relaxed": 0.78}, "barrier_eV": {"r²SCAN": 1.16, "HSE06": 1.22, "DD-PBE0": 1.27, "HISS": 1.37, "HSE06, relaxed": 1.22}, "barrier's_range_across_methods": {"eV": 0.22, "percent_of_their_mean": 17}, "zero-point_change_eV": 0.01, "rates": {"100 °C": {"prefactor_THz": 1.0, "log10_of_the_rate_per_second": {"r²SCAN": -3.6, "HSE06": -4.5, "DD-PBE0": -5.2, "HISS": -6.5, "HSE06, relaxed": -4.5}, "range_in_decades": 2.9, "H's_rate_over_D's": 1.9}, "250 °C": {"prefactor_THz": 0.58, "log10_of_the_rate_per_second": {"r²SCAN": 0.6, "HSE06": 0.0, "DD-PBE0": -0.5, "HISS": -1.4, "HSE06, relaxed": 0.0}, "range_in_decades": 2.1, "H's_rate_over_D's": 1.9}, "400 °C": {"prefactor_THz": 0.4, "log10_of_the_rate_per_second": {"r²SCAN": 3.0, "HSE06": 2.5, "DD-PBE0": 2.1, "HISS": 1.3, "HSE06, relaxed": 2.4}, "range_in_decades": 1.6, "H's_rate_over_D's": 1.9}}}, {"hop": "H₂ moves to another place", "saddles_on_the_way": 2, "H_moves_Å": [4.87, 4.78], "film's_change": {"furthest_move": "Zn by 1.36 Å", "move_over_0.5_Å": "2 Zn and 2 O", "bonds_broken": "2 Zn–O", "bonds_made": "2 Ga–O and 2 Zn–O"}, "saddle": {"its_unstable_mode_moves_most": "H", "hydrogen": [{"nearest_O_Å": 2.113, "its_metals": "Zn at 2.00 Å (4 O), Zn at 2.18 Å (4 O)", "other_H_Å": 0.758, "Bader_charge_e": -0.13}, {"nearest_O_Å": 1.851, "its_metals": "Zn at 2.07 Å (4 O), Zn at 2.20 Å (4 O)", "other_H_Å": 0.758, "Bader_charge_e": 0.11}], "atoms_within_3.5_Å_of_the_moving_H_xyz": "H 0.00 0.00 0.00; H 0.09 -0.63 -0.41; Zn 1.53 -0.34 1.23; O -0.07 0.43 2.07; Zn -1.19 0.16 -1.82; O -2.26 0.53 -0.22; Ga -1.59 1.25 1.31; O 0.12 -1.33 -2.12; O 2.35 -1.20 -0.19; O -0.02 1.58 -2.43; Ga 1.93 -1.20 -1.95; O 0.82 -2.08 2.60", "imaginary_wavenumber_cm⁻¹": 387}, "end": {"hydrogen_is": "H₂", "hydrogen": [{"nearest_O_Å": 2.521, "other_H_Å": 0.747, "Bader_charge_e": -0.03}, {"nearest_O_Å": 2.379, "other_H_Å": 0.747, "Bader_charge_e": 0.02}]}, "end_over_the_start_eV": {"r²SCAN": 0.46, "HSE06": 0.52, "DD-PBE0": 0.54, "HISS": 0.56, "HSE06, relaxed": 0.51}, "barrier_eV": {"r²SCAN": 1.43, "HSE06": 1.48, "DD-PBE0": 1.47, "HISS": 1.49, "HSE06, relaxed": 1.48}, "barrier's_range_across_methods": {"eV": 0.06, "percent_of_their_mean": 4}, "zero-point_change_eV": 0.08, "rates": {"100 °C": {"prefactor_THz": 0.35, "log10_of_the_rate_per_second": {"r²SCAN": -7.8, "HSE06": -8.4, "DD-PBE0": -8.4, "HISS": -8.6, "HSE06, relaxed": -8.5}, "range_in_decades": 0.9, "H's_rate_over_D's": 1.0}, "250 °C": {"prefactor_THz": 0.48, "log10_of_the_rate_per_second": {"r²SCAN": -2.1, "HSE06": -2.6, "DD-PBE0": -2.5, "HISS": -2.7, "HSE06, relaxed": -2.6}, "range_in_decades": 0.6, "H's_rate_over_D's": 1.2}, "400 °C": {"prefactor_THz": 0.55, "log10_of_the_rate_per_second": {"r²SCAN": 1.0, "HSE06": 0.7, "DD-PBE0": 0.7, "HISS": 0.6, "HSE06, relaxed": 0.6}, "range_in_decades": 0.5, "H's_rate_over_D's": 1.3}}}]}], "note_on_the_runs": "A run of rough relaxations has up to four, with the time of all and the steps of the longest.", "run_times": ["rough r²SCAN relaxations of a search, in our DFT code, 9 runs (170 atoms): 255 to 1,130 s each on 4 vCPUs (AMD EPYC, Intel Xeon).", "rough r²SCAN bands, with their saddles and descents, in our DFT code, 32 runs (170 atoms): 164 to 8,215 s each on 4 vCPUs (AMD EPYC, Intel Xeon).", "rough r²SCAN bands, with their saddles and descents, in our DFT code, 2 runs (170 atoms): 832 to 1,668 s each on 8 vCPUs (Intel Xeon).", "r²SCAN saddle search and single point, in our DFT code, 4 runs (170 atoms): 244 to 719 s each on 8 vCPUs (AMD EPYC, Intel Xeon).", "single points in HSE06, DD-PBE0, HISS, with the search for lower states, in our DFT code, 8 runs (170 atoms): 40 to 63 s each on one H100.", "HSE06 saddle search and single point, in our DFT code, 4 runs (170 atoms): 24 to 37 s each on one H100.", "r²SCAN relaxation and single point, in our DFT code, 4 runs (170 atoms): 266 to 614 s each on 8 vCPUs (Intel Xeon).", "HSE06 relaxation and single point, in our DFT code, 4 runs (170 atoms): 23 to 30 s each on one H100.", "the whole cell's rough r²SCAN force constants, by finite differences, in our DFT code, 6 runs (170 atoms): 170 to 184 s each on one H100.", "single points in r²SCAN, HSE06, DD-PBE0, HISS, with the search for lower states, in our DFT code, 2 runs (170 atoms): 42 to 45 s each on one H100."]}